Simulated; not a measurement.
{"series": "The midpoint of the slip by 1/2[1 -1 1] on (1 1 0) in bcc W(1−x)Mo(x)", "what_changes": "the composition", "about": "These values are gathered from the members' own records, and the series may have further members that aren't given here. A pair of members is compared in the methods that have both. The methods disagree on it if two put it in opposite orders, each by more than any stated margin, and it's otherwise too close to tell if one is within that margin. Signs are counted likewise. A percentage is null where the mean size is within the margin. Agreement between methods doesn't show that they're right.", "quantities": [{"quantity": "the fault's energy, in mJ/m²", "methods_and_checks": ["r²SCAN relaxed a member in the DFT code, with plane waves and PAW, and any other functional is a single point on that structure, scaled to its own volume but for HSE06 and TASK. The energy of slip hasn't been checked against measurements."], "members": [{"member": "x = 0", "r2SCAN": 1951.0, "PBEsol": 1829.0, "RPBE": 1709.0}, {"member": "x = 0.25", "note": "Its 3 quasirandom cells span 0.4 mJ/m².", "r2SCAN": 1857.0, "PBEsol": 1750.0, "RPBE": 1631.0}, {"member": "x = 0.5", "note": "Its 3 quasirandom cells span 0.7 mJ/m².", "r2SCAN": 1759.0, "PBEsol": 1668.0, "RPBE": 1548.0}, {"member": "x = 0.75", "note": "Its 3 quasirandom cells span 1.1 mJ/m².", "r2SCAN": 1661.0, "PBEsol": 1585.0, "RPBE": 1465.0}], "agreement": {"margin": 3.0, "all methods": {"on_each_member's_sign": {"agree": 4, "disagree": 0}, "on_each_pair's_order": {"agree": 6, "disagree": 0}}, "PBEsol against r2SCAN": {"on_each_member's_sign": {"agree": 4, "disagree": 0}, "on_each_pair's_order": {"agree": 6, "disagree": 0}, "mean_difference": -99.0, "mean_absolute_difference_as_percent_of_the_mean_size": 5.5, "mean_absolute_difference_in_changes_between_members_as_percent_of_their_mean_size": 15.9}, "RPBE against r2SCAN": {"on_each_member's_sign": {"agree": 4, "disagree": 0}, "on_each_pair's_order": {"agree": 6, "disagree": 0}, "mean_difference": -219.0, "mean_absolute_difference_as_percent_of_the_mean_size": 12.1, "mean_absolute_difference_in_changes_between_members_as_percent_of_their_mean_size": 15.8}}}]}